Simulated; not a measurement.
{"material": "Fm-3m ZrC(100) on P6/mmm Li₃N(10-10)", "family": "metals on semiconductors and insulators", "design": {"substrate": "Li3N", "film": "ZrC", "fit": 1}, "method": "One abrupt interface between two stoichiometric slabs in vacuum, at 0 K, with the film strained to the substrate. Indices are on the axes of each space group's standard setting. Each crystal was relaxed beforehand in r²SCAN+rVV10 in VASP. The learned potential PET-MAD ranked its faces and endings, and with D3 chose the arrangement, and but for magnetic metals and some other magnets set the film's thinning and inner displacements and each slab's far face, which DFT holds as they are. r²SCAN+rVV10 in our DFT code (PAW, 480 eV, dipole correction) relaxed up to 6 Å on each side of the interface, and the same atoms of each slab alone, for up to three pairs of endings. The values are those of the pair with the highest work of separation less the cost of its two cuts, which is the potential's less what the bare slabs gain in DFT. Band edges are those of the unstrained bulk crystals in HSE06, plus any spin–orbit shift from r²SCAN in VASP, lined up by the atoms' potentials in each slab's middle, and followed to the interface along any field there.", "check_against_measurements": {"summary": "The barriers were compared with published measurements on 249 pairs, whatever face was measured and with a pair's two barriers related by its measured gap, and were 0.45 eV off for electrons and 0.53 for holes (root mean square), with the largest misses on wide gaps. Their differences between two substrates under one metal beat predicting none, though for electrons only narrowly without the gaps of over 5 eV, but those between two metals on one substrate didn't: they were 0.44 eV off against 0.38, though 70% of those measured at 0.2 eV or more had the right sign. The works were compared with those of 62 pairs, mostly from liquid drops on ceramics or glass and then raised by 28% (the median by which the solid metals' calculated surface energies exceed their liquids' measured surface tensions), and were 0.76 J/m² too high on average, most of all on nitrides, SiC and diamond, and their differences were worse than predicting none (1.04 against 0.54 J/m²). The dipole is unchecked. Where two metals' barriers were calculated to differ by 0.65 eV or more, the measured difference was typically a third of that, so a ranking of metals is the calculation's, and may not hold in real contacts. The 25 electron barriers that were calculated at 0.6 eV or less, with 1.5 eV or more for holes, were 0.5 eV too low on average. About a fifth of the library was added after this comparison: most of its magnets, ordered alloys and semimetals, every crystal of over 24 atoms, and those with Pr, Nd or a noble gas. Eleven electron barriers with those metals, seven of them Cr's, were then 0.77 eV off, or 0.43 without Cr on BN, which was 2.2 eV too low. Three more were stopped unfinished.", "properties": {"electron barrier": {"bar": "missed, with an error in a change of substrate of 0.63 eV, against a bar of 0.40 and 1.31 for predicting no change", "least_change_taken_as_resolved": "0.65 eV"}, "hole barrier": {"bar": "missed, with an error in a change of substrate of 0.80 eV, against a bar of 0.40 and 1.71 for predicting no change", "least_change_taken_as_resolved": "0.8 eV"}}, "failed": {"a barrier's change between two metals on one substrate": "an error of 0.44 eV, against a bar of 0.40 and 0.38 for predicting no change", "work of separation": "an error in a change of 1.04 J/m², against a bar of 0.45 and 0.54 for predicting no change"}}, "warnings": ["Nothing tests how far the two crystals would react in time, or whether this interface could be grown. Other faces, endings or oxygen contents can give very different values."], "caution": "Some of these results are doubtful; see the notes after them.", "substrate": {"formula": "Li3N", "space_group": "P6/mmm", "lattice_lengths_A": [3.611, 3.611, 3.853], "face": "(10-10)", "cells_in_the_ending": 1, "outer_planes_before_relaxing": "Li, LiN at 1.0 Å, Li at 2.1 Å", "on_the_relaxed_bare_face": "each element's outermost atom lies at a depth of 0.0 Å for Li and 1.1 Å for N", "hse06_gap_eV": 2.01, "r2scan_rvv10_gap_without_spin_orbit_coupling_eV": 1.44, "spin_orbit_coupling_included": false, "bare_ionisation_energy_eV": 3.32, "bare_electron_affinity_eV": 1.31}, "film": {"formula": "ZrC", "space_group": "Fm-3m", "lattice_lengths_A": [4.705, 4.705, 4.705], "face": "(100)", "cells_in_the_ending": 1, "outer_planes_before_relaxing": "ZrC, ZrC at 2.4 Å", "on_the_relaxed_bare_face": "each element's outermost atom lies at a depth of 0.0 Å for C and 0.0 Å for Zr", "note": "The lattice lengths are the unstrained crystal's, and the bare levels the strained film's.", "bare_work_function_eV": 3.99}, "fit": "5 cells of ZrC(100) on 4 of Li₃N(10-10), with [031] along [1-210], in 55.6 Å² and 178 atoms; the film is strained by +3.6% and −2.9% in the plane and +0.1% along its normal", "values": {"electron_barrier_eV": 0.32, "hole_barrier_eV": 1.68, "work_of_separation_J_per_m2": 1.05, "shortest_distance_across_A": 2.01, "interface_dipole_eV": 2.36}, "standard_errors": {}, "definitions": {"electron_barrier_eV": "The substrate's conduction edge less the Fermi level.", "hole_barrier_eV": "The Fermi level less the substrate's valence edge.", "work_of_separation_J_per_m2": "The energy to part the interface into two relaxed slabs, with the film still strained.", "shortest_distance_across_A": "The shortest distance between an atom of the substrate and one of the film.", "interface_dipole_eV": "How far joining raises the film's levels against the substrate's, from where a common vacuum level puts them."}, "search": ["the learned potential PET-MAD, with D3's dispersion, relaxed 32 placings, and has a work of separation of 1.45 J/m² for this one", "Li₃N ends, before relaxing and in one cell of its face, in Li, LiN at 1.0 Å, Li at 2.1 Å", "ZrC ends, before relaxing and in one cell of its face, in ZrC, ZrC at 2.4 Å"], "other_endings": [], "bonding": "shortest distance across 2.01 Å (C–Li, the film's atom first); contacts within 1.17 times their covalent radii and 0.7 Å of both atoms' shortest: C–Li 9.0 per nm² at 2.01–2.17 Å, Zr–N 3.6 per nm² at 2.29–2.30 Å, Zr–Li 5.4 per nm² at 2.64–3.46 Å", "structure": {"cell_A": [[7.221, 0.0, 0.0], [0.0, 7.706, 0.0], [0.0, 0.0, 50.4]], "symbols": "Li Li N Li Li Li N Li Li Li N Li Li Li N Li Li Li N Li Li Li N Li Li Li N Li Li Li N Li Li Li N Li Li Li N Li Li Li N Li Li Li N Li Li Li N Li Li Li N Li Li Li N Li Li Li N Li Li Li N Li Li Li N Li Li Li N Li Li Li N Li Li Li N Li Li Li N Li Li Li N Li Li Li N Li Li Li N Li Li Li N Li Li Li N Li Li Li N Li Li Li N Li Li Li N Li Li Li N Li Li Li N Li Zr C Zr C Zr C Zr C Zr C Zr C Zr C Zr C Zr C Zr C Zr C Zr C Zr C Zr C Zr C Zr C Zr C Zr C Zr C Zr C Zr C Zr C Zr C Zr C Zr C", "substrate_atoms": 128, "positions_from_the_learned_potential_A": [[0.0, 1.92, 7.53], [1.81, 7.71, 8.53], [1.8, 1.92, 8.59], [3.61, 1.92, 9.62], [1.8, 1.93, 10.65], [0.0, 0.0, 11.69], [7.22, 1.93, 11.69], [1.81, 1.93, 12.71], [0.0, 1.93, 13.75], [1.81, 0.0, 14.8], [1.81, 1.93, 14.8], [3.61, 1.93, 15.84], [1.81, 1.93, 16.88], [0.0, 0.0, 17.92], [0.0, 1.93, 17.92], [1.81, 1.93, 18.97], [0.0, 1.93, 20.01], [1.81, 0.0, 21.05], [1.81, 1.93, 21.05], [3.61, 1.93, 22.09], [1.81, 1.93, 23.14], [0.0, 0.0, 24.18], [0.0, 1.93, 24.18], [1.81, 1.93, 25.22], [0.0, 1.93, 26.26], [1.82, 7.67, 27.26], [1.92, 1.89, 27.32], [3.75, 2.02, 28.3], [1.91, 1.62, 29.33], [0.0, 7.7, 30.3], [0.29, 1.93, 30.21], [1.84, 2.47, 31.44], [0.0, 5.78, 7.53], [1.81, 3.85, 8.53], [1.8, 5.78, 8.59], [3.61, 5.78, 9.62], [1.8, 5.78, 10.65], [0.0, 3.85, 11.69], [7.22, 5.78, 11.69], [1.81, 5.78, 12.71], [0.0, 5.78, 13.75], [1.81, 3.85, 14.8], [1.81, 5.78, 14.8], [3.61, 5.78, 15.84], [1.81, 5.78, 16.88], [0.0, 3.85, 17.92], [0.0, 5.78, 17.92], [1.81, 5.78, 18.97], [0.0, 5.78, 20.01], [1.81, 3.85, 21.05], [1.81, 5.78, 21.05], [3.61, 5.78, 22.09], [1.81, 5.78, 23.14], [0.0, 3.85, 24.18], [0.0, 5.78, 24.18], [1.81, 5.78, 25.22], [0.0, 5.78, 26.26], [1.8, 3.82, 27.32], [1.76, 5.75, 27.35], [3.46, 5.74, 28.3], [1.68, 5.74, 29.54], [7.22, 3.85, 30.14], [6.93, 5.77, 30.21], [0.95, 5.92, 31.57], [3.61, 1.92, 7.53], [5.42, 7.71, 8.53], [5.42, 1.92, 8.59], [7.22, 1.92, 9.62], [5.41, 1.93, 10.65], [3.61, 0.0, 11.69], [3.61, 1.93, 11.69], [5.42, 1.93, 12.71], [3.61, 1.93, 13.75], [5.42, 0.0, 14.8], [5.42, 1.93, 14.8], [7.22, 1.93, 15.84], [5.42, 1.93, 16.88], [3.61, 0.0, 17.92], [3.61, 1.93, 17.92], [5.42, 1.93, 18.97], [3.61, 1.93, 20.01], [5.42, 0.0, 21.05], [5.42, 1.93, 21.05], [7.22, 1.93, 22.09], [5.42, 1.93, 23.14], [3.61, 0.0, 24.18], [3.61, 1.93, 24.18], [5.42, 1.93, 25.22], [3.61, 1.93, 26.26], [5.4, 0.05, 27.27], [5.47, 1.98, 27.35], [0.09, 1.96, 28.3], [5.54, 1.94, 29.55], [3.61, 0.0, 31.32], [4.08, 2.03, 31.01], [6.27, 1.78, 31.57], [3.61, 5.78, 7.53], [5.42, 3.85, 8.53], [5.42, 5.78, 8.59], [7.22, 5.78, 9.62], [5.41, 5.78, 10.65], [3.61, 3.85, 11.69], [3.61, 5.78, 11.69], [5.42, 5.78, 12.71], [3.61, 5.78, 13.75], [5.42, 3.85, 14.8], [5.42, 5.78, 14.8], [7.22, 5.78, 15.84], [5.42, 5.78, 16.88], [3.61, 3.85, 17.92], [3.61, 5.78, 17.92], [5.42, 5.78, 18.97], [3.61, 5.78, 20.01], [5.42, 3.85, 21.05], [5.42, 5.78, 21.05], [7.22, 5.78, 22.09], [5.42, 5.78, 23.14], [3.61, 3.85, 24.18], [3.61, 5.78, 24.18], [5.42, 5.78, 25.22], [3.61, 5.78, 26.26], [5.42, 3.9, 27.33], [5.3, 5.83, 27.32], [7.12, 5.78, 28.29], [5.3, 6.07, 29.34], [3.61, 3.86, 30.66], [3.14, 5.68, 31.0], [5.39, 5.23, 31.44], [2.89, 5.4, 42.79], [2.17, 3.08, 42.87], [2.17, 3.09, 40.5], [2.89, 5.39, 40.54], [2.89, 5.4, 38.18], [2.17, 3.09, 38.18], [2.21, 3.11, 35.8], [2.9, 5.39, 35.85], [2.97, 5.46, 33.18], [2.12, 3.05, 33.46], [4.33, 2.31, 42.79], [3.61, 7.71, 42.87], [3.61, 0.0, 40.5], [4.33, 2.31, 40.54], [4.33, 2.31, 38.18], [3.61, 0.0, 38.18], [3.61, 0.0, 35.83], [4.32, 2.32, 35.85], [4.25, 2.26, 33.18], [3.61, 0.0, 33.51], [7.22, 3.85, 42.79], [6.5, 1.54, 42.87], [6.5, 1.55, 40.5], [7.22, 3.85, 40.54], [0.0, 3.86, 38.18], [6.5, 1.54, 38.18], [6.46, 1.57, 35.85], [0.0, 3.85, 35.82], [0.0, 3.86, 33.61], [6.48, 1.52, 33.56], [1.44, 0.77, 42.79], [0.72, 6.16, 42.87], [0.72, 6.17, 40.5], [1.44, 0.77, 40.54], [1.45, 0.77, 38.18], [0.72, 6.17, 38.18], [0.76, 6.14, 35.84], [1.44, 0.77, 35.83], [1.41, 0.76, 33.64], [0.75, 6.19, 33.55], [5.78, 6.94, 42.79], [5.06, 4.62, 42.87], [5.06, 4.63, 40.5], [5.78, 6.94, 40.54], [5.78, 6.94, 38.18], [5.06, 4.63, 38.18], [5.01, 4.6, 35.8], [5.78, 6.94, 35.83], [5.81, 6.96, 33.64], [5.1, 4.66, 33.46]], "relaxed_positions_A": [[0.0, 1.92, 7.53], [1.81, 7.71, 8.53], [1.8, 1.92, 8.59], [3.61, 1.92, 9.62], [1.8, 1.93, 10.65], [0.0, 0.0, 11.69], [7.22, 1.93, 11.69], [1.81, 1.93, 12.71], [0.0, 1.93, 13.75], [1.81, 0.0, 14.8], [1.81, 1.93, 14.8], [3.61, 1.93, 15.84], [1.81, 1.93, 16.88], [0.0, 0.0, 17.92], [0.0, 1.93, 17.92], [1.81, 1.93, 18.97], [0.0, 1.93, 20.01], [1.81, 0.0, 21.05], [1.81, 1.93, 21.05], [3.61, 1.93, 22.09], [1.81, 1.93, 23.14], [0.0, 0.0, 24.18], [0.0, 1.93, 24.18], [1.81, 1.93, 25.22], [0.0, 1.93, 26.26], [1.82, 7.67, 27.28], [1.91, 1.88, 27.3], [3.76, 2.02, 28.33], [1.93, 1.62, 29.36], [0.0, 7.7, 30.33], [0.29, 1.93, 30.22], [1.85, 2.45, 31.46], [0.0, 5.78, 7.53], [1.81, 3.85, 8.53], [1.8, 5.78, 8.59], [3.61, 5.78, 9.62], [1.8, 5.78, 10.65], [0.0, 3.85, 11.69], [7.22, 5.78, 11.69], [1.81, 5.78, 12.71], [0.0, 5.78, 13.75], [1.81, 3.85, 14.8], [1.81, 5.78, 14.8], [3.61, 5.78, 15.84], [1.81, 5.78, 16.88], [0.0, 3.85, 17.92], [0.0, 5.78, 17.92], [1.81, 5.78, 18.97], [0.0, 5.78, 20.01], [1.81, 3.85, 21.05], [1.81, 5.78, 21.05], [3.61, 5.78, 22.09], [1.81, 5.78, 23.14], [0.0, 3.85, 24.18], [0.0, 5.78, 24.18], [1.81, 5.78, 25.22], [0.0, 5.78, 26.26], [1.8, 3.82, 27.36], [1.76, 5.75, 27.32], [3.46, 5.73, 28.33], [1.69, 5.74, 29.58], [7.22, 3.85, 30.19], [6.94, 5.76, 30.22], [0.95, 5.92, 31.61], [3.61, 1.92, 7.53], [5.42, 7.71, 8.53], [5.42, 1.92, 8.59], [7.22, 1.92, 9.62], [5.41, 1.93, 10.65], [3.61, 0.0, 11.69], [3.61, 1.93, 11.69], [5.42, 1.93, 12.71], [3.61, 1.93, 13.75], [5.42, 0.0, 14.8], [5.42, 1.93, 14.8], [7.22, 1.93, 15.84], [5.42, 1.93, 16.88], [3.61, 0.0, 17.92], [3.61, 1.93, 17.92], [5.42, 1.93, 18.97], [3.61, 1.93, 20.01], [5.42, 0.0, 21.05], [5.42, 1.93, 21.05], [7.22, 1.93, 22.09], [5.42, 1.93, 23.14], [3.61, 0.0, 24.18], [3.61, 1.93, 24.18], [5.42, 1.93, 25.22], [3.61, 1.93, 26.26], [5.39, 0.05, 27.29], [5.46, 1.97, 27.32], [0.09, 1.95, 28.31], [5.53, 1.94, 29.58], [3.61, -0.0, 31.36], [4.05, 2.02, 30.98], [6.28, 1.78, 31.61], [3.61, 5.78, 7.53], [5.42, 3.85, 8.53], [5.42, 5.78, 8.59], [7.22, 5.78, 9.62], [5.41, 5.78, 10.65], [3.61, 3.85, 11.69], [3.61, 5.78, 11.69], [5.42, 5.78, 12.71], [3.61, 5.78, 13.75], [5.42, 3.85, 14.8], [5.42, 5.78, 14.8], [7.22, 5.78, 15.84], [5.42, 5.78, 16.88], [3.61, 3.85, 17.92], [3.61, 5.78, 17.92], [5.42, 5.78, 18.97], [3.61, 5.78, 20.01], [5.42, 3.85, 21.05], [5.42, 5.78, 21.05], [7.22, 5.78, 22.09], [5.42, 5.78, 23.14], [3.61, 3.85, 24.18], [3.61, 5.78, 24.18], [5.42, 5.78, 25.22], [3.61, 5.78, 26.26], [5.42, 3.9, 27.36], [5.31, 5.83, 27.3], [7.13, 5.78, 28.31], [5.29, 6.06, 29.37], [3.61, 3.85, 30.71], [3.17, 5.68, 30.97], [5.38, 5.25, 31.47], [2.89, 5.39, 42.83], [2.17, 3.08, 42.91], [2.17, 3.08, 40.54], [2.89, 5.39, 40.58], [2.89, 5.39, 38.22], [2.17, 3.08, 38.22], [2.21, 3.1, 35.85], [2.9, 5.37, 35.88], [2.97, 5.47, 33.25], [2.12, 3.04, 33.49], [4.33, 2.31, 42.83], [3.61, 7.7, 42.91], [3.61, 0.0, 40.54], [4.33, 2.31, 40.58], [4.33, 2.31, 38.22], [3.61, -0.0, 38.22], [3.61, 0.0, 35.88], [4.32, 2.33, 35.88], [4.25, 2.24, 33.25], [3.61, -0.0, 33.52], [7.22, 3.85, 42.83], [6.5, 1.54, 42.91], [6.5, 1.54, 40.54], [7.22, 3.85, 40.58], [0.0, 3.85, 38.22], [6.5, 1.54, 38.22], [6.46, 1.56, 35.89], [0.0, 3.85, 35.85], [0.0, 3.85, 33.66], [6.48, 1.52, 33.59], [1.44, 0.77, 42.83], [0.72, 6.16, 42.91], [0.72, 6.17, 40.54], [1.44, 0.77, 40.58], [1.45, 0.77, 38.22], [0.72, 6.16, 38.22], [0.76, 6.14, 35.89], [1.45, 0.76, 35.86], [1.41, 0.76, 33.68], [0.75, 6.19, 33.59], [5.78, 6.93, 42.83], [5.06, 4.62, 42.91], [5.05, 4.63, 40.54], [5.78, 6.93, 40.58], [5.78, 6.94, 38.22], [5.06, 4.62, 38.22], [5.01, 4.6, 35.85], [5.77, 6.95, 35.86], [5.82, 6.95, 33.68], [5.11, 4.67, 33.49]], "largest_force_eV_per_A": 0.074}, "notes_on_the_results": {"known_limit": "Against measurements of liquid metals on crystals with a gap, this method's works of separation did worse than predicting no change. They are those of ideal, clean faces, and can be many times the measured ones, above all on diamond, SiC and nitrides. "}, "run_times": ["structure search with the learned potential PET-MAD and D3 (178 atoms): 482 s on 16 vCPUs (AMD EPYC).", "r²SCAN+rVV10 potentials and edges of a bulk crystal in our DFT code (4 atoms): 4 s on 16 vCPUs (AMD EPYC).", "HSE06 band edges of a bulk crystal in our DFT code (4 atoms): 6 s on 16 vCPUs (AMD EPYC).", "r²SCAN+rVV10 relaxation of a slab in our DFT code, 3 runs (50 to 178 atoms): 24 to 459 s each on 16 vCPUs (AMD EPYC, Intel Xeon).", "r²SCAN+rVV10 single point of a slab in our DFT code, 3 runs (50 to 178 atoms): 25 to 291 s each on 16 vCPUs (AMD EPYC)."]}